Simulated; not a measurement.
{"formula": "Rb3In(OH)6", "space_group": "R-3c", "property": "band gap", "method": {"name": "HSE06, without phonons or spin–orbit coupling, but for the values that name the coupling", "program": "dft", "known_error": "In our tests on crystals other than halides to which it gave 4 to 6 eV, HSE06 missed 14 measured band gaps by 0.4 eV on average, nearly always too narrow, and 28 edges of absorption by as much, either way."}, "notes": ["Coordinates of k are in the reciprocal axes of the conventional cell."], "structure": {"cell": {"a": 11.394, "c": 11.565}, "sites": [["Rb", "18e", 0.3784, 0, 0.25], ["In", "6b", 0, 0, 0], ["O", "36f", 0.0136, 0.1627, 0.3896], ["H", "36f", 0.0557, 0.1559, 0.3197]], "relaxed_in": "r²SCAN", "starting_structure": "a guess, made by putting other elements into another crystal's structure, and relaxing or resizing it with learned potentials"}, "values": {"band_gap_eV": 4.86, "gap_type": "indirect", "valence_top_at": "zone-boundary point k = (0.5, 0.5, 0)", "conduction_bottom_at": "Γ", "least_direct_gap_eV": 5.02, "least_direct_gap_at": "Γ", "band_gap_with_spin_orbit_eV": 4.86}, "ground_state": {"method": "r²SCAN", "program": "dft", "energy_above_hull_meV_per_atom": 0, "band_gap_eV": 3.82, "magnetic_order": "none"}, "notes_on_the_results": {"notes": ["Spin–orbit coupling doesn't change the gap in r²SCAN on this structure, and so is taken not to change HSE06's."]}, "run_times": {"this_property": ["HSE06 single point with band energies (32 atoms, 3×3×3 k-mesh, bands at 3 k-points): 35 s on 16 vCPUs (Intel Xeon).", "r²SCAN+SOC single point with band energies (32 atoms, 3×3×3 k-mesh, with a search for the band edges over many further k-points): 15 s on 16 vCPUs (AMD EPYC).", "Together these used 13 vCPU-minutes.", "Of these, the runs added for a study of the band edges with spin–orbit coupling (methods run: r²SCAN+SOC) used 4.0 vCPU-minutes.", "A calculation may also rest on runs that weren't added for it."]}}